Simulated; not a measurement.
{"title": "Ordered monolayers of R–OH (R = octadecyl) on bare hexagonal La₂O₃(0001)", "method": "Plane-wave PAW DFT in VASP 6.6.1, at 0 K with no vibrations. rev-vdW-DF2 relaxed the structures, and r²SCAN+rVV10, optB88-vdW and BEEF-vdW are single points on those. The three vdW-DFs use VASP's recommended PAW datasets at 500 eV, and r²SCAN+rVV10 harder ones at 600 eV. The single points have real-space projectors, a dipole correction and on a metal a finer mesh of k-points than the relaxations. Smearing is Gaussian, of 0.15 eV on a metal and otherwise 0.03, and energies are extrapolated to none. At each density, rigid molecules with extended chains were packed from random starts, the learned potential PET-MAD-S with D3 relaxed and varied the best of those, and DFT relaxed the lowest few. The free molecule is the lowest of up to four conformers, with its chain extended. A second search on the potential began from the lowest arrangements of the heads and their protons that it had found with ethyl tails. Where a layer seemed to lie too high it had a further start, which was built from a like layer with another tail or on a like face, or came from a longer search on the potential.", "known_errors": "This kind of calculation missed our marks against measured monolayers, each of which was compared at its measured density, or else at the one with the lowest energy per molecule. For 33 layers the change of work function was off by 0.5 to 0.6 eV (69 to 87%, by the functional), mostly too negative, which is about as poor as guessing one value. Only 8 of those were measured from a clean face, and there rev-vdW-DF2 was off by 0.4 eV (56%). The tilts of 22 were off by 23° (109%), mostly too large. The thicknesses of 13 were off by 18%, and the densities of 18 by 19%, both mostly too small. The energies are unchecked. A second, harder search of 55 random layers found a packing over 0.1 eV lower for 3 of them, by up to 0.3 eV (16%). It moved their changes of work function, which depend strongly on the packing, by about 0.14 eV (12%) on average, and by up to 1.6 eV. Finer k-points moved 16 layers' energies by at most 0.02 eV (0.3% on average). The layer is a perfect crystal with at most three molecules in its cell, on a flat face. So small a cell can space the heads unevenly, which overstates a layer's crowding. A real layer has disordered chains, domains and pinholes, and may rebuild the face, as thiolates do on Cu, Ag and Au by binding adatoms. The search started from the stated form of the head, with acidic protons free to move, so another form may be lower. No barrier to forming the layer, or to its falling apart, was calculated. The energies leave out the entropy that a gas loses on binding, and any solvent, so they don't by themselves say which density forms. ", "face": {"name": "bare hexagonal La₂O₃(0001)", "made": "The slab was cut from the bulk crystal, with 2 layers of five planes, of which the lowest is held. Its back is bare and relaxed. It keeps the lattice constants of r²SCAN+rVV10, and was relaxed again in each layer's own cell."}, "molecule": {"formula": "C₁₈H₃₈O", "smiles": "OCCCCCCCCCCCCCCCCCC", "R": "octadecyl"}, "equation": "R–OH → RO* + H*", "notation": "* marks what is on the face, and a negative energy is downhill from the clean face and the gas. The H* is on one of the face's anions. A tilt is from the face's normal, and the thickness runs from the clean face's highest atom to each molecule's highest, both other than H, and is averaged over the cell's molecules. The change of work function is that of the vacuum level over the face, against that under the slab. It leaves out band bending.", "layers": [{"molecules_per_nm²": 4.99, "area_per_molecule_Å²": 20.0, "molecules_in_the_cell": 2, "k_points": "3×3", "energy_per_area_in_rev-vdW-DF2_eV_per_nm²": -11.3, "thickness_Å": 18.5, "gauche_bonds_within_the_cell's_tails": 0, "each_molecule's_bonds_to_the_face_Å": ["O–La 2.50, O–La 2.60, O–La 3.00", "O–La 2.47, O–La 2.50, O–La 2.74"], "packings_relaxed_with_the_potential": 458, "DFT's_other_packings_above_it_eV_per_molecule": [0.0, 0.0, 0.14], "notes_on_the_results": {"doubts": ["One of the face's O has moved by 1.1 Å under the layer, and the values include that change of the face."]}}, {"molecules_per_nm²": 3.74, "area_per_molecule_Å²": 26.7, "molecules_in_the_cell": 2, "k_points": "3×3", "energy_per_area_in_rev-vdW-DF2_eV_per_nm²": -9.9, "thickness_Å": 15.7, "gauche_bonds_within_the_cell's_tails": 0, "each_molecule's_bonds_to_the_face_Å": ["O–La 2.51, O–La 2.74, O–La 2.78", "O–La 2.51, O–La 2.74, O–La 2.78"], "packings_relaxed_with_the_potential": 466, "DFT's_other_packings_above_it_eV_per_molecule": [0.11, 0.15], "notes_on_the_results": {"doubts": ["One of the face's O has moved by 1.1 Å under the layer, and the values include that change of the face."]}}, {"molecules_per_nm²": 2.99, "area_per_molecule_Å²": 33.4, "molecules_in_the_cell": 2, "k_points": "2×3", "energy_per_area_in_rev-vdW-DF2_eV_per_nm²": -7.7, "thickness_Å": 13.4, "gauche_bonds_within_the_cell's_tails": 0, "each_molecule's_bonds_to_the_face_Å": ["O–La 2.46, O–La 2.69, O–La 2.75"], "packings_relaxed_with_the_potential": 433, "DFT's_other_packings_above_it_eV_per_molecule": [0.04, 0.21], "notes_on_the_results": {"doubts": ["One of the face's O has moved by 2.1 Å under the layer, and the values include that change of the face."]}}], "between_the_densities": {"molecules_per_nm²_with_the_lowest_energy_per_molecule": {"rev-vdW-DF2": 3.74, "r²SCAN+rVV10": 3.74, "optB88-vdW": 3.74, "BEEF-vdW": 2.99}, "one_density_is_within_0.05_eV_of_the_lowest_in_every_method": true, "energy_of_each_added_molecule_eV": {"from 2.99 to 3.74 per nm²": {"rev-vdW-DF2": -3.0, "r²SCAN+rVV10": -3.3, "optB88-vdW": -3.7, "BEEF-vdW": -1.8}}, "note": "An added molecule's energy is a small difference between two layers, which magnifies their errors several times."}, "structure_of_one_layer": {"molecules_per_nm²": 4.99, "cell_Å": [[-5.893, -3.402, 0.0], [0.0, -6.805, 0.0], [0.0, 0.0, 54.0]], "atoms_Å": ["O -1.97 -5.67 1.00 held", "La -3.93 -4.54 1.60 held", "O -3.93 -6.80 3.11 held", "La -1.97 -5.67 4.59 held", "O -3.93 -4.54 5.24 held", "O -2.03 -5.69 7.03", "La -3.91 -4.53 7.73", "O -3.97 -7.21 9.35", "La -2.16 -5.69 10.82", "O -4.27 -4.43 10.23", "O -0.00 -2.27 1.00 held", "La -1.97 -1.14 1.60 held", "O -1.97 -3.40 3.11 held", "La -0.00 -2.27 4.59 held", "O -1.97 -1.14 5.24 held", "O 0.02 -2.22 7.09", "La -1.98 -1.14 7.72", "O -1.64 -3.54 9.36", "La 0.04 -2.66 10.87", "O -1.59 -1.12 11.13", "O -3.93 -2.27 1.00 held", "La -0.00 -4.54 1.60 held", "O -0.00 -6.80 3.11 held", "La -3.93 -2.27 4.59 held", "O -0.00 -4.54 5.24 held", "O -3.90 -2.32 7.04", "La 0.01 -4.53 7.69", "O -0.33 0.31 9.06", "La -3.57 -2.24 11.00", "O 0.05 -5.21 11.82", "O -8.13 -7.12 12.52", "C -7.94 -7.10 13.92", "C -8.61 -5.88 14.57", "C -8.59 -5.83 16.11", "C -9.32 -4.60 16.67", "C -9.39 -4.49 18.20", "C -10.13 -3.22 18.66", "C -10.23 -3.05 20.18", "C -10.97 -1.77 20.59", "C -11.08 -1.58 22.11", "C -11.81 -0.30 22.53", "C -11.93 -0.12 24.04", "C -12.65 1.16 24.47", "C -12.77 1.32 25.99", "C -13.48 2.60 26.44", "C -13.59 2.75 27.96", "C -14.31 4.02 28.41", "C -14.41 4.17 29.94", "C -15.13 5.44 30.39", "H -6.86 -7.09 14.18", "H -8.35 -8.02 14.39", "H -8.14 -4.97 14.15", "H -9.66 -5.85 14.23", "H -7.56 -5.85 16.48", "H -9.06 -6.75 16.51", "H -8.84 -3.69 16.28", "H -10.35 -4.58 16.27", "H -8.37 -4.50 18.63", "H -9.89 -5.38 18.62", "H -9.63 -2.34 18.23", "H -11.14 -3.21 18.22", "H -10.75 -3.92 20.62", "H -9.22 -3.05 20.62", "H -11.98 -1.76 20.14", "H -10.45 -0.89 20.16", "H -10.08 -1.59 22.56", "H -11.60 -2.45 22.55", "H -11.29 0.58 22.09", "H -12.82 -0.28 22.07", "H -10.92 -0.14 24.49", "H -12.45 -1.00 24.47", "H -12.13 2.04 24.05", "H -13.66 1.18 24.02", "H -13.29 0.44 26.41", "H -11.75 1.29 26.44", "H -14.49 2.63 25.99", "H -12.96 3.47 26.02", "H -14.11 1.87 28.38", "H -12.58 2.72 28.40", "H -13.79 4.90 27.99", "H -15.32 4.05 27.97", "H -14.93 3.29 30.35", "H -13.40 4.15 30.37", "H -14.61 6.35 30.04", "H -15.19 5.50 31.49", "H -16.16 5.49 30.00", "O -3.89 0.15 12.30", "C -4.21 0.38 13.65", "C -5.03 1.65 13.89", "C -5.20 1.90 15.38", "C -5.97 3.17 15.73", "C -6.08 3.38 17.23", "C -6.82 4.65 17.64", "C -6.92 4.82 19.15", "C -7.64 6.09 19.59", "C -7.74 6.24 21.10", "C -8.47 7.51 21.55", "C -8.57 7.67 23.06", "C -9.29 8.94 23.50", "C -9.40 9.10 25.02", "C -10.12 10.38 25.44", "C -10.23 10.54 26.96", "C -10.95 11.82 27.38", "C -11.07 11.99 28.90", "C -11.79 13.27 29.30", "H -3.29 0.44 14.26", "H -4.78 -0.48 14.07", "H -4.52 2.50 13.40", "H -6.04 1.59 13.43", "H -4.20 1.93 15.85", "H -5.71 1.03 15.83", "H -5.48 4.05 15.27", "H -6.98 3.14 15.27", "H -5.07 3.39 17.67", "H -6.58 2.50 17.68", "H -6.31 5.53 17.20", "H -7.83 4.65 17.20", "H -7.42 3.94 19.59", "H -5.90 4.81 19.59", "H -8.66 6.10 19.15", "H -7.14 6.97 19.16", "H -6.73 6.23 21.54", "H -8.25 5.36 21.53", "H -7.95 8.40 21.12", "H -9.48 7.53 21.11", "H -7.56 7.65 23.51", "H -9.09 6.79 23.49", "H -8.77 9.82 23.08", "H -10.30 8.96 23.05", "H -9.92 8.23 25.44", "H -8.39 9.08 25.46", "H -11.13 10.40 24.99", "H -9.59 11.26 25.02", "H -10.76 9.67 27.38", "H -9.23 10.52 27.41", "H -10.43 12.70 26.96", "H -11.96 11.85 26.93", "H -11.59 11.11 29.32", "H -10.06 11.97 29.34", "H -11.27 14.16 28.92", "H -11.87 13.37 30.40", "H -12.81 13.30 28.89", "H -0.09 -4.99 12.76", "H -5.61 -3.59 9.68"]}, "run_times": ["rev-vdW-DF2 relaxation of a molecule in VASP, with the learned potential PET-MAD-S choosing the steps, 2 runs (57 atoms): 377 to 434 s each on 32 vCPUs (AMD EPYC).", "single points of a molecule in VASP, in rev-vdW-DF2, optB88-vdW, BEEF-vdW (57 atoms): 462 s on 32 vCPUs (AMD EPYC).", "single points of a molecule in VASP, in r²SCAN+rVV10 (57 atoms): 810 s on 32 vCPUs (AMD EPYC).", "search over packings with the learned potential PET-MAD-S and D3, 22 runs (48 to 164 atoms): 273 to 2,267 s each on 32 vCPUs (AMD EPYC, Intel Xeon).", "rev-vdW-DF2 relaxation in VASP, with the learned potential PET-MAD-S choosing the steps, 10 runs (144 to 164 atoms): 1,478 to 4,229 s each on 32 vCPUs (AMD EPYC, Intel Xeon).", "rev-vdW-DF2 relaxation in VASP, with the learned potential PET-MAD-S choosing the steps, 7 runs (30 to 50 atoms): 1,148 to 7,638 s each on 16 vCPUs (AMD EPYC, Intel Xeon).", "single points in VASP, in rev-vdW-DF2, optB88-vdW, BEEF-vdW, 3 runs (144 to 164 atoms): 1,259 to 3,366 s each on 32 vCPUs (AMD EPYC, Intel Xeon).", "single points in VASP, in r²SCAN+rVV10, 6 runs (30 to 164 atoms): 1,044 to 5,916 s each on 32 vCPUs (AMD EPYC, Intel Xeon).", "single points in VASP, in rev-vdW-DF2, with spin, 3 runs (144 to 164 atoms): 1,075 to 2,666 s each on 32 vCPUs (AMD EPYC, Intel Xeon).", "single points in VASP, in rev-vdW-DF2, optB88-vdW, BEEF-vdW, 3 runs (30 to 50 atoms): 1,658 to 3,303 s each on 16 vCPUs (AMD EPYC, Intel Xeon)."]}